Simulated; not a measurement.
{"material": "Pmmn TaNi₃(001) on Pc Ag₂ZnSiS₄(010)", "family": "metals on semiconductors and insulators", "design": {"substrate": "Ag2ZnSiS4", "film": "TaNi3", "fit": 1}, "method": "One abrupt interface between two stoichiometric slabs in vacuum, at 0 K, with the film strained to the substrate. Indices are on the axes of each space group's standard setting. Each crystal was relaxed beforehand in r²SCAN+rVV10 in VASP. The learned potential PET-MAD ranked its faces and endings, and with D3 chose the arrangement, and but for magnetic metals and some other magnets set the film's thinning and inner displacements and each slab's far face, which DFT holds as they are. r²SCAN+rVV10 in our DFT code (PAW, 480 eV, dipole correction) relaxed up to 6 Å on each side of the interface, and the same atoms of each slab alone, for up to three pairs of endings. The values are those of the pair with the highest work of separation less the cost of its two cuts, which is the potential's less what the bare slabs gain in DFT. Band edges are those of the unstrained bulk crystals in HSE06, plus any spin–orbit shift from r²SCAN in VASP, lined up by the atoms' potentials in each slab's middle, and followed to the interface along any field there.", "check_against_measurements": {"summary": "The barriers were compared with published measurements on 249 pairs, whatever face was measured and with a pair's two barriers related by its measured gap, and were 0.45 eV off for electrons and 0.53 for holes (root mean square), with the largest misses on wide gaps. Their differences between two substrates under one metal beat predicting none, though for electrons only narrowly without the gaps of over 5 eV, but those between two metals on one substrate didn't: they were 0.44 eV off against 0.38, though 70% of those measured at 0.2 eV or more had the right sign. The works were compared with those of 62 pairs, mostly from liquid drops on ceramics or glass and then raised by 28% (the median by which the solid metals' calculated surface energies exceed their liquids' measured surface tensions), and were 0.76 J/m² too high on average, most of all on nitrides, SiC and diamond, and their differences were worse than predicting none (1.04 against 0.54 J/m²). The dipole is unchecked. Where two metals' barriers were calculated to differ by 0.65 eV or more, the measured difference was typically a third of that, so a ranking of metals is the calculation's, and may not hold in real contacts. The 25 electron barriers that were calculated at 0.6 eV or less, with 1.5 eV or more for holes, were 0.5 eV too low on average. About a fifth of the library was added after this comparison: most of its magnets, ordered alloys and semimetals, every crystal of over 24 atoms, and those with Pr, Nd or a noble gas. Eleven electron barriers with those metals, seven of them Cr's, were then 0.77 eV off, or 0.43 without Cr on BN, which was 2.2 eV too low. Three more were stopped unfinished.", "properties": {"electron barrier": {"bar": "missed, with an error in a change of substrate of 0.63 eV, against a bar of 0.40 and 1.31 for predicting no change", "least_change_taken_as_resolved": "0.65 eV"}, "hole barrier": {"bar": "missed, with an error in a change of substrate of 0.80 eV, against a bar of 0.40 and 1.71 for predicting no change", "least_change_taken_as_resolved": "0.8 eV"}}, "failed": {"a barrier's change between two metals on one substrate": "an error of 0.44 eV, against a bar of 0.40 and 0.38 for predicting no change", "work of separation": "an error in a change of 1.04 J/m², against a bar of 0.45 and 0.54 for predicting no change"}}, "known_limit": "Against measurements of liquid metals on crystals with a gap, this method's works of separation did worse than predicting no change. They are those of ideal, clean faces, and can be many times the measured ones, above all on diamond, SiC and nitrides.", "warnings": ["Nothing tests how far the two crystals would react in time, or whether this interface could be grown. Other faces, endings or oxygen contents can give very different values."], "caution": "Some of these results are doubtful; see the notes after them.", "substrate": {"formula": "Ag2ZnSiS4", "space_group": "Pc", "lattice_lengths_A": [6.402, 6.529, 10.095], "face": "(010)", "cells_in_the_ending": 1, "outer_planes_before_relaxing": "AgZnS₂, SiS at 1.0 Å, AgS at 1.3 Å", "on_the_relaxed_bare_face": "each element's outermost atom lies at a depth of 0.0 Å for S, 0.9 Å for Ag, 1.1 Å for Zn and 1.1 Å for Si", "hse06_gap_eV": 2.98, "r2scan_rvv10_gap_without_spin_orbit_coupling_eV": 2.24, "spin_orbit_coupling_included": true, "bare_ionisation_energy_eV": 6.69, "bare_electron_affinity_eV": 3.71}, "film": {"formula": "TaNi3", "space_group": "Pmmn", "lattice_lengths_A": [4.198, 5.043, 4.493], "face": "(001)", "cells_in_the_ending": 1, "outer_planes_before_relaxing": "Ni₂, TaNi at 0.8 Å, TaNi at 2.3 Å", "on_the_relaxed_bare_face": "each element's outermost atom lies at a depth of 0.0 Å for Ni and 0.9 Å for Ta", "note": "The lattice lengths are the unstrained crystal's, and the bare levels the strained film's.", "bare_work_function_eV": 4.98}, "fit": "5 cells of TaNi₃(001) on 2 of Ag₂ZnSiS₄(010), with [1-10] along [100], in 100.6 Å² and 216 atoms; the film is strained by −2.0% and −3.0% in the plane and +2.4% along its normal", "values": {"electron_barrier_eV": 1.2, "hole_barrier_eV": 1.78, "work_of_separation_J_per_m2": 1.64, "shortest_distance_across_A": 2.18, "interface_dipole_eV": 0.08}, "standard_errors": {}, "definitions": {"electron_barrier_eV": "The substrate's conduction edge less the Fermi level.", "hole_barrier_eV": "The Fermi level less the substrate's valence edge.", "work_of_separation_J_per_m2": "The energy to part the interface into two relaxed slabs, with the film still strained.", "shortest_distance_across_A": "The shortest distance between an atom of the substrate and one of the film.", "interface_dipole_eV": "How far joining raises the film's levels against the substrate's, from where a common vacuum level puts them."}, "search": ["the learned potential PET-MAD, with D3's dispersion, relaxed 32 placings, and has a work of separation of 1.79 J/m² for this one", "Ag₂ZnSiS₄ ends, before relaxing and in one cell of its face, in AgZnS₂, SiS at 1.0 Å, AgS at 1.3 Å", "TaNi₃ ends, before relaxing and in one cell of its face, in Ni₂, TaNi at 0.8 Å, TaNi at 2.3 Å"], "other_endings": [], "bonding": "shortest distance across 2.18 Å (Ni–S, the film's atom first); contacts within 1.17 times their covalent radii and 0.7 Å of both atoms' shortest: Ni–S 10.9 per nm² at 2.18–2.54 Å, Ni–Zn 7.0 per nm² at 2.31–2.86 Å, Ni–Ag 9.9 per nm² at 2.59–2.95 Å, Ni–Si 1.0 per nm² at 2.61 Å, Ta–S 3.0 per nm² at 2.63–2.92 Å, Ta–Ag 2.0 per nm² at 2.77–2.86 Å", "structure": {"cell_A": [[6.402, 0.0, 0.0], [-0.13, 15.715, 0.0], [0.0, 0.0, 44.8]], "symbols": "S Ag S Zn S Si Ag S S Ag Si S Zn S Ag S S Ag S Zn S Si Ag S S Ag Si S Zn S Ag S S Ag S Zn S Si Ag S S Ag Si S Zn S Ag S S Ag S Zn S Si Ag S S Ag Si S Zn S Ag S S Ag S Zn S Si Ag S S Ag Si S Zn S Ag S S Ag S Zn S Si Ag S S Ag Si S Zn S Ag S Ni Ni Ni Ta Ta Ni Ni Ni Ni Ni Ni Ta Ta Ni Ni Ni Ni Ni Ni Ta Ta Ni Ni Ni Ni Ni Ni Ta Ta Ni Ni Ni Ni Ni Ni Ta Ta Ni Ni Ni Ni Ni Ni Ta Ta Ni Ni Ni Ni Ni Ni Ta Ta Ni Ni Ni Ni Ni Ni Ta Ta Ni Ni Ni Ni Ni Ni Ta Ta Ni Ni Ni Ni Ni Ni Ta Ta Ni Ni Ni Ni Ni Ni Ta Ta Ni Ni Ni Ni Ni Ni Ta Ta Ni Ni Ni Ni Ni Ni Ta Ta Ni Ni Ni Ni Ni Ni Ta Ta Ni Ni Ni Ni Ni Ni Ta Ta Ni Ni Ni", "substrate_atoms": 96, "positions_from_the_learned_potential_A": [[3.69, 6.22, 6.57], [5.93, 5.83, 7.45], [4.04, 1.84, 6.9], [6.16, 1.88, 7.64], [1.08, 0.06, 7.5], [3.24, 0.03, 7.71], [3.35, 4.12, 7.93], [0.75, 3.83, 8.27], [3.79, 7.84, 9.8], [-0.06, 7.83, 9.86], [0.01, 3.99, 10.28], [4.28, 4.07, 10.35], [3.19, 5.99, 11.05], [0.85, 5.76, 11.1], [3.09, 1.98, 11.11], [0.6, 2.17, 11.25], [3.78, 6.13, 13.32], [6.26, 5.9, 13.46], [4.05, 1.79, 13.48], [6.38, 2.03, 13.5], [1.09, 0.14, 14.25], [3.22, 0.04, 14.35], [3.17, 3.93, 14.55], [0.65, 3.87, 14.72], [3.82, 7.8, 16.38], [-0.06, 7.86, 16.55], [-0.02, 3.97, 16.75], [4.26, 4.07, 16.85], [3.14, 5.96, 17.6], [0.82, 5.72, 17.62], [3.09, 1.98, 17.64], [0.61, 2.2, 17.78], [3.75, 6.07, 19.8], [6.29, 6.16, 19.94], [3.96, 1.92, 20.1], [6.32, 2.06, 20.03], [1.03, 0.25, 20.96], [3.16, 0.09, 20.83], [2.94, 4.01, 21.29], [0.39, 4.03, 21.3], [4.25, 7.47, 22.63], [1.72, 8.38, 23.44], [6.13, 4.08, 23.32], [4.02, 3.97, 23.66], [3.38, 6.43, 24.49], [0.65, 5.8, 24.29], [3.17, 1.41, 24.36], [0.7, 2.37, 24.23], [3.63, 14.08, 6.57], [5.87, 13.69, 7.45], [3.98, 9.7, 6.9], [6.09, 9.74, 7.64], [1.02, 7.92, 7.5], [3.17, 7.89, 7.71], [3.29, 11.98, 7.93], [0.68, 11.69, 8.27], [3.72, 15.7, 9.8], [-0.13, 15.69, 9.86], [-0.06, 11.84, 10.28], [4.21, 11.93, 10.35], [3.13, 13.85, 11.05], [0.79, 13.62, 11.1], [3.02, 9.84, 11.11], [0.53, 10.03, 11.25], [3.71, 13.99, 13.32], [6.2, 13.76, 13.46], [3.99, 9.65, 13.48], [6.31, 9.88, 13.5], [1.03, 8.0, 14.25], [3.15, 7.89, 14.35], [3.1, 11.79, 14.55], [0.58, 11.73, 14.72], [3.75, 15.66, 16.38], [-0.13, 15.72, 16.55], [-0.08, 11.82, 16.75], [4.19, 11.93, 16.85], [3.08, 13.81, 17.6], [0.76, 13.58, 17.62], [3.03, 9.83, 17.64], [0.54, 10.06, 17.78], [3.74, 14.09, 19.78], [6.24, 13.87, 20.01], [4.16, 9.66, 19.97], [0.11, 9.98, 20.07], [1.17, 8.09, 20.97], [3.3, 7.9, 20.77], [3.55, 11.9, 21.15], [0.98, 11.89, 21.16], [3.72, 15.37, 22.8], [6.15, 0.16, 23.51], [0.49, 12.02, 23.22], [4.81, 11.55, 23.38], [4.24, 13.58, 24.43], [1.02, 13.89, 24.17], [5.47, 8.9, 24.21], [1.88, 10.77, 24.36], [4.34, 7.66, 38.23], [6.22, 9.22, 38.22], [0.17, 6.87, 37.56], [4.67, 5.3, 37.33], [5.28, 8.44, 36.05], [3.37, 6.87, 35.78], [5.61, 6.07, 35.1], [1.14, 7.66, 35.1], [4.34, 7.66, 33.68], [6.22, 9.21, 33.68], [0.17, 6.87, 32.95], [4.67, 5.29, 32.77], [5.28, 8.44, 31.42], [3.37, 6.87, 31.24], [5.61, 6.09, 30.51], [1.15, 7.67, 30.49], [4.28, 7.68, 29.1], [6.2, 9.2, 29.16], [0.16, 6.89, 28.34], [4.66, 5.31, 28.2], [5.26, 8.53, 26.92], [3.35, 6.89, 26.78], [5.55, 6.16, 25.95], [1.07, 7.64, 25.9], [1.75, 10.81, 38.23], [3.64, 12.36, 38.22], [3.99, 10.01, 37.56], [2.08, 8.44, 37.33], [2.7, 11.58, 36.05], [0.79, 10.01, 35.78], [3.02, 9.22, 35.1], [4.95, 10.8, 35.1], [1.75, 10.81, 33.68], [3.63, 12.36, 33.68], [3.99, 10.01, 32.95], [2.08, 8.44, 32.77], [2.69, 11.58, 31.42], [0.79, 10.01, 31.24], [3.01, 9.21, 30.53], [4.96, 10.82, 30.53], [1.77, 10.82, 29.13], [3.67, 12.34, 29.08], [3.97, 10.02, 28.46], [2.0, 8.53, 28.08], [2.69, 11.5, 26.83], [0.75, 10.0, 26.14], [3.07, 9.14, 25.78], [4.89, 10.88, 25.77], [5.57, 13.95, 38.23], [1.05, 15.5, 38.22], [1.4, 13.15, 37.56], [5.9, 11.58, 37.33], [0.11, 14.73, 36.05], [4.6, 13.15, 35.78], [0.44, 12.36, 35.1], [2.36, 13.95, 35.1], [5.57, 13.95, 33.68], [1.05, 15.5, 33.68], [1.4, 13.15, 32.95], [5.9, 11.58, 32.77], [0.11, 14.72, 31.42], [4.6, 13.15, 31.24], [0.43, 12.35, 30.49], [2.36, 13.93, 30.51], [5.59, 13.9, 29.06], [1.05, 15.47, 29.08], [1.41, 13.11, 28.33], [5.95, 11.48, 28.07], [0.1, 14.7, 26.81], [4.6, 13.12, 26.76], [0.47, 12.39, 25.85], [2.39, 13.91, 25.98], [3.11, 1.38, 38.23], [5.0, 2.93, 38.22], [5.35, 0.58, 37.56], [3.31, 14.72, 37.33], [4.05, 2.15, 36.05], [2.14, 0.58, 35.78], [4.25, 15.5, 35.1], [6.31, 1.37, 35.1], [3.11, 1.38, 33.68], [4.99, 2.93, 33.68], [5.35, 0.58, 32.95], [3.31, 14.72, 32.77], [4.05, 2.15, 31.42], [2.14, 0.58, 31.24], [4.27, 15.49, 30.51], [6.31, 1.36, 30.52], [3.13, 1.37, 29.11], [4.99, 2.93, 29.12], [5.37, 0.57, 28.35], [3.32, 14.71, 28.21], [4.07, 2.15, 26.92], [2.15, 0.56, 26.76], [4.27, 15.48, 26.02], [6.26, 1.39, 26.01], [0.52, 4.52, 38.23], [2.41, 6.07, 38.22], [2.76, 3.72, 37.56], [0.85, 2.15, 37.33], [1.47, 5.3, 36.05], [5.96, 3.72, 35.78], [1.8, 2.93, 35.1], [3.72, 4.52, 35.1], [0.53, 4.52, 33.68], [2.41, 6.07, 33.68], [2.76, 3.72, 32.95], [0.85, 2.15, 32.77], [1.47, 5.3, 31.42], [5.96, 3.72, 31.24], [1.8, 2.94, 30.51], [3.71, 4.53, 30.5], [0.53, 4.55, 29.09], [2.39, 6.12, 29.06], [2.74, 3.74, 28.3], [0.85, 2.14, 28.26], [1.47, 5.31, 26.78], [5.97, 3.75, 26.79], [1.81, 2.92, 26.05], [3.74, 4.45, 25.93]], "relaxed_positions_A": [[3.69, 6.22, 6.57], [5.93, 5.83, 7.45], [4.04, 1.84, 6.9], [6.16, 1.88, 7.64], [1.08, 0.06, 7.5], [3.24, 0.03, 7.71], [3.35, 4.12, 7.93], [0.75, 3.83, 8.27], [3.79, 7.84, 9.8], [-0.06, 7.83, 9.86], [0.01, 3.99, 10.28], [4.28, 4.07, 10.35], [3.19, 5.99, 11.05], [0.85, 5.76, 11.1], [3.09, 1.98, 11.11], [0.6, 2.17, 11.25], [3.78, 6.13, 13.32], [6.26, 5.9, 13.46], [4.05, 1.79, 13.48], [6.38, 2.03, 13.5], [1.09, 0.14, 14.25], [3.22, 0.04, 14.35], [3.17, 3.93, 14.55], [0.65, 3.87, 14.72], [3.82, 7.8, 16.38], [-0.06, 7.86, 16.55], [-0.02, 3.97, 16.75], [4.26, 4.07, 16.85], [3.14, 5.96, 17.6], [0.82, 5.72, 17.62], [3.09, 1.98, 17.64], [0.61, 2.2, 17.78], [3.76, 6.06, 19.8], [6.3, 6.17, 19.96], [3.97, 1.93, 20.08], [6.32, 2.09, 20.04], [1.04, 0.25, 20.93], [3.19, 0.1, 20.83], [2.95, 4.02, 21.31], [0.39, 4.03, 21.29], [4.29, 7.42, 22.64], [1.74, 8.49, 23.49], [6.09, 4.08, 23.31], [4.0, 3.9, 23.65], [3.34, 6.52, 24.55], [0.63, 5.78, 24.32], [3.12, 1.32, 24.39], [0.69, 2.39, 24.24], [3.63, 14.08, 6.57], [5.87, 13.69, 7.45], [3.98, 9.7, 6.9], [6.09, 9.74, 7.64], [1.02, 7.92, 7.5], [3.17, 7.89, 7.71], [3.29, 11.98, 7.93], [0.68, 11.69, 8.27], [3.72, 15.7, 9.8], [-0.13, 15.69, 9.86], [-0.06, 11.84, 10.28], [4.21, 11.93, 10.35], [3.13, 13.85, 11.05], [0.79, 13.62, 11.1], [3.02, 9.84, 11.11], [0.53, 10.03, 11.25], [3.71, 13.99, 13.32], [6.2, 13.76, 13.46], [3.99, 9.65, 13.48], [6.31, 9.88, 13.5], [1.03, 8.0, 14.25], [3.15, 7.89, 14.35], [3.1, 11.79, 14.55], [0.58, 11.73, 14.72], [3.75, 15.66, 16.38], [-0.13, 15.72, 16.55], [-0.08, 11.82, 16.75], [4.19, 11.93, 16.85], [3.08, 13.81, 17.6], [0.76, 13.58, 17.62], [3.03, 9.83, 17.64], [0.54, 10.06, 17.78], [3.75, 14.08, 19.78], [6.24, 13.86, 20.01], [4.16, 9.63, 19.97], [0.1, 9.96, 20.08], [1.18, 8.09, 21.02], [3.31, 7.88, 20.8], [3.51, 11.87, 21.12], [0.95, 11.87, 21.16], [3.76, 15.36, 22.78], [6.22, 0.22, 23.39], [0.45, 12.06, 23.24], [4.78, 11.56, 23.33], [4.22, 13.53, 24.47], [0.99, 13.93, 24.16], [5.45, 8.92, 24.2], [1.86, 10.87, 24.44], [4.34, 7.66, 38.27], [6.22, 9.21, 38.27], [0.17, 6.86, 37.6], [4.67, 5.29, 37.37], [5.28, 8.44, 36.09], [3.37, 6.86, 35.82], [5.61, 6.07, 35.14], [1.13, 7.66, 35.14], [4.34, 7.66, 33.72], [6.22, 9.21, 33.72], [0.17, 6.86, 32.99], [4.66, 5.29, 32.81], [5.28, 8.44, 31.47], [3.37, 6.86, 31.28], [5.61, 6.08, 30.54], [1.14, 7.66, 30.53], [4.28, 7.67, 29.12], [6.19, 9.21, 29.19], [0.16, 6.87, 28.36], [4.67, 5.28, 28.2], [5.26, 8.52, 26.94], [3.37, 6.89, 26.84], [5.57, 6.17, 25.96], [1.09, 7.65, 25.91], [1.75, 10.8, 38.27], [3.63, 12.36, 38.27], [3.98, 10.01, 37.6], [2.08, 8.44, 37.37], [2.69, 11.58, 36.09], [0.78, 10.01, 35.82], [3.02, 9.21, 35.14], [4.95, 10.8, 35.14], [1.75, 10.8, 33.72], [3.63, 12.35, 33.72], [3.98, 10.01, 32.99], [2.08, 8.43, 32.81], [2.69, 11.58, 31.47], [0.78, 10.01, 31.28], [3.01, 9.21, 30.56], [4.95, 10.81, 30.56], [1.76, 10.81, 29.16], [3.68, 12.34, 29.1], [3.96, 10.02, 28.47], [1.99, 8.52, 28.09], [2.71, 11.54, 26.84], [0.73, 10.02, 26.17], [3.08, 9.15, 25.81], [4.89, 10.89, 25.78], [5.56, 13.95, 38.27], [1.05, 15.5, 38.27], [1.4, 13.15, 37.6], [5.89, 11.58, 37.37], [0.11, 14.72, 36.09], [4.6, 13.15, 35.82], [0.43, 12.36, 35.14], [2.36, 13.94, 35.14], [5.57, 13.95, 33.72], [1.04, 15.5, 33.72], [1.4, 13.15, 32.99], [5.89, 11.58, 32.81], [0.1, 14.72, 31.47], [4.6, 13.15, 31.28], [0.43, 12.35, 30.53], [2.36, 13.93, 30.54], [5.59, 13.89, 29.09], [1.05, 15.47, 29.12], [1.42, 13.12, 28.36], [5.95, 11.47, 28.08], [0.11, 14.68, 26.85], [4.61, 13.12, 26.79], [0.48, 12.4, 25.83], [2.4, 13.95, 26.0], [3.11, 1.37, 38.27], [4.99, 2.93, 38.27], [5.34, 0.58, 37.6], [3.31, 14.72, 37.37], [4.05, 2.15, 36.09], [2.14, 0.58, 35.82], [4.25, 15.5, 35.14], [6.31, 1.37, 35.14], [3.11, 1.37, 33.72], [4.99, 2.92, 33.72], [5.34, 0.58, 32.99], [3.31, 14.72, 32.81], [4.05, 2.15, 31.47], [2.14, 0.58, 31.28], [4.26, 15.49, 30.54], [6.31, 1.36, 30.55], [3.12, 1.37, 29.14], [5.0, 2.93, 29.15], [5.36, 0.57, 28.37], [3.31, 14.71, 28.23], [4.07, 2.17, 26.95], [2.15, 0.56, 26.77], [4.28, 15.49, 26.04], [6.28, 1.37, 25.99], [0.52, 4.52, 38.27], [2.41, 6.07, 38.27], [2.75, 3.72, 37.6], [0.85, 2.15, 37.37], [1.46, 5.29, 36.09], [5.96, 3.72, 35.82], [1.79, 2.93, 35.14], [3.72, 4.51, 35.14], [0.52, 4.52, 33.72], [2.4, 6.07, 33.72], [2.76, 3.72, 32.99], [0.85, 2.15, 32.81], [1.46, 5.29, 31.47], [5.96, 3.72, 31.28], [1.79, 2.93, 30.54], [3.71, 4.52, 30.53], [0.54, 4.53, 29.12], [2.39, 6.11, 29.09], [2.74, 3.73, 28.35], [0.86, 2.14, 28.24], [1.48, 5.33, 26.79], [5.99, 3.72, 26.73], [1.82, 2.92, 26.03], [3.75, 4.49, 25.93]], "largest_force_eV_per_A": 0.022}, "notes_on_the_results": {"warnings": ["The joined cell has rearranged, moving an atom of Ag in Ag₂ZnSiS₄ by 2.6 Å, and another search could end elsewhere.", "The crystals have begun to react or mix, and the values include that. These atoms have lost at least half of their shortest bonds to their own crystal, and are bonded to the other: 3 S of Ag₂ZnSiS₄ (from Zn to Ni)."]}, "run_times": ["structure search with the learned potential PET-MAD and D3 (216 atoms): 337 s on 16 vCPUs (Intel Xeon).", "r²SCAN+rVV10 potentials and edges of a bulk crystal in our DFT code (16 atoms): 14 s on 16 vCPUs (AMD EPYC).", "HSE06 band edges of a bulk crystal in our DFT code (16 atoms): 9 s on 16 vCPUs (AMD EPYC).", "r²SCAN+rVV10 relaxation of a slab in our DFT code, 3 runs (96 to 216 atoms): 134 to 1,637 s each on 16 vCPUs (AMD EPYC, Intel Xeon).", "r²SCAN+rVV10 single point of a slab in our DFT code (216 atoms): 379 s on 60 vCPUs (Intel Xeon).", "r²SCAN+rVV10 single point of a slab in our DFT code, 2 runs (96 to 120 atoms): 88 to 265 s each on 16 vCPUs (AMD EPYC, Intel Xeon)."]}